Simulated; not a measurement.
{"material": "Pnma Sb₂Se₃(100) on P-3m1 CaMg₂Sb₂(0001)", "family": "junctions of semiconductors and insulators", "design": {"substrate": "CaMg2Sb2", "film": "Sb2Se3", "fit": 1}, "method": "One abrupt interface between two stoichiometric slabs in vacuum, at 0 K, with the film strained to the substrate. Indices are on the axes of each space group's standard setting. Each crystal was relaxed beforehand in r²SCAN+rVV10 in VASP. The learned potential PET-MAD ranked its faces and endings, and with D3 chose the arrangement, and but for magnetic metals and some other magnets set the film's thinning and inner displacements and each slab's far face, which DFT holds as they are. r²SCAN+rVV10 in our DFT code (PAW, 480 eV, dipole correction) relaxed up to 6 Å on each side of the interface, and the same atoms of each slab alone, for up to three pairs of endings. The values are those of the pair with the highest work of separation less the cost of its two cuts, which is the potential's less what the bare slabs gain in DFT. Band edges are those of the unstrained bulk crystals in HSE06, plus any spin–orbit shift from r²SCAN in VASP, lined up by the atoms' potentials in each slab's middle, and followed to the interface along any field there.", "check_against_measurements": {"summary": "The valence offsets were compared with published measurements on 103 pairs, whatever face was measured, and the conduction offsets on 40, many of them derived from measured gaps. They were 0.91 and 0.93 eV off (root mean square). Half of the valence offsets were within 0.38 eV, but 19 missed by over 1 eV, and the worst by 3.9 eV. Sorted afterwards, those with a face that is said to be made neutral by a partly filled plane, or with a warning of a field, did no better than predicting no change, and those with a gap of over 6 eV were about 1.2 eV off. The work and the dipole are unchecked. About a fifth of the library was added after this comparison: most of its magnets, ordered alloys and semimetals, every crystal of over 24 atoms, and those with Pr, Nd or a noble gas.", "properties": {"valence offset": {"bar": "missed, with a mean error in a change of 0.92 eV, against a bar of 0.35 and 1.76 for predicting no change", "least_change_taken_as_resolved": "0.95 eV"}, "conduction offset": {"bar": "missed, with a mean error in a change of 0.70 eV, against a bar of 0.35 and 1.42 for predicting no change", "least_change_taken_as_resolved": "0.95 eV"}}}, "warnings": ["Nothing tests how far the two crystals would react in time, or whether this interface could be grown. Other faces, endings or oxygen contents can give very different values."], "caution": "Some of these results are doubtful; see the notes after them.", "substrate": {"formula": "CaMg2Sb2", "space_group": "P-3m1", "lattice_lengths_A": [4.652, 4.652, 7.538], "face": "(0001)", "cells_in_the_ending": 1, "outer_planes_before_relaxing": "Mg, Sb at 0.9 Å, Ca at 2.8 Å", "on_the_relaxed_bare_face": "each element's outermost atom lies at a depth of 0.0 Å for Mg, 0.6 Å for Sb and 2.6 Å for Ca", "hse06_gap_eV": 1.17, "r2scan_rvv10_gap_without_spin_orbit_coupling_eV": 1.15, "spin_orbit_coupling_included": true, "bare_ionisation_energy_eV": 3.88, "bare_electron_affinity_eV": 2.71}, "film": {"formula": "Sb2Se3", "space_group": "Pnma", "lattice_lengths_A": [11.993, 3.991, 11.636], "face": "(100)", "cells_in_the_ending": 1, "outer_planes_before_relaxing": "Se, SbSe at 0.9 Å, SbSe at 2.0 Å, SbSe at 3.0 Å", "on_the_relaxed_bare_face": "each element's outermost atom lies at a depth of 0.0 Å for Se and 0.8 Å for Sb", "note": "The lattice lengths are the unstrained crystal's, and the bare levels the strained film's.", "hse06_gap_eV": 1.34, "r2scan_rvv10_gap_without_spin_orbit_coupling_eV": 1.12, "spin_orbit_coupling_included": true, "bare_ionisation_energy_eV": 5.49, "bare_electron_affinity_eV": 4.15}, "fit": "2 cells of Sb₂Se₃(100) on 5 of CaMg₂Sb₂(0001), with [010] along [1-100], in 93.7 Å² and 155 atoms; the film is strained by +0.9% and −0.1% in the plane and −0.1% along its normal", "values": {"valence_offset_eV": -1.3, "conduction_offset_eV": -1.13, "work_of_separation_J_per_m2": 0.4, "shortest_distance_across_A": 2.65, "interface_dipole_eV": 0.31, "alignment": "staggered (type II), with the lower conduction edge in Sb₂Se₃ and the higher valence edge in CaMg₂Sb₂"}, "standard_errors": {"valence_offset_eV": 0.2, "conduction_offset_eV": 0.2, "interface_dipole_eV": 0.2}, "definitions": {"valence_offset_eV": "The film's valence edge less the substrate's.", "conduction_offset_eV": "The film's conduction edge less the substrate's.", "work_of_separation_J_per_m2": "The energy to part the interface into two relaxed slabs, with the film still strained.", "shortest_distance_across_A": "The shortest distance between an atom of the substrate and one of the film.", "interface_dipole_eV": "How far joining raises the film's levels against the substrate's, from where a common vacuum level puts them.", "standard_errors": "Rough allowances for tied endings, a field in a slab, charge in r²SCAN's bands or a semimetal's gap on the k-mesh. They aren't statistical, and leave out the method's own error."}, "search": ["the learned potential PET-MAD, with D3's dispersion, relaxed 32 placings, and has a work of separation of 0.49 J/m² for this one", "CaMg₂Sb₂ ends, before relaxing and in one cell of its face, in Mg, Sb at 0.9 Å, Ca at 2.8 Å", "Sb₂Se₃ ends, before relaxing and in one cell of its face, in Se, SbSe at 0.9 Å, SbSe at 2.0 Å, SbSe at 3.0 Å"], "other_endings": [], "bonding": "shortest distance across 2.65 Å (Se–Mg, the film's atom first); contacts within 1.17 times their covalent radii and 0.7 Å of both atoms' shortest: Se–Mg 3.2 per nm² at 2.65–2.89 Å", "structure": {"cell_A": [[0.0, 8.057, 0.0], [-11.63, -4.029, 0.0], [0.0, 0.0, 60.48]], "symbols": "Mg Sb Ca Sb Mg Mg Sb Ca Sb Mg Mg Sb Ca Sb Mg Mg Sb Ca Sb Mg Mg Sb Ca Sb Mg Mg Sb Ca Sb Mg Mg Sb Ca Sb Mg Mg Sb Ca Sb Mg Mg Sb Ca Sb Mg Mg Sb Ca Sb Mg Mg Sb Ca Sb Mg Mg Sb Ca Sb Mg Mg Sb Ca Sb Mg Mg Sb Ca Sb Mg Mg Sb Ca Sb Mg Se Sb Se Se Sb Sb Se Se Sb Se Se Sb Se Se Sb Sb Se Se Sb Se Se Sb Se Se Sb Sb Se Se Sb Se Se Sb Se Se Sb Sb Se Se Sb Se Se Sb Se Se Sb Sb Se Se Sb Se Se Sb Se Se Sb Sb Se Se Sb Se Se Sb Se Se Sb Sb Se Se Sb Se Se Sb Se Se Sb Sb Se Se Sb Se", "substrate_atoms": 75, "positions_from_the_learned_potential_A": [[-6.98, 1.35, 7.51], [-9.3, 2.69, 8.11], [-9.3, 0.0, 10.06], [-6.98, 1.34, 11.89], [-9.3, 2.69, 12.82], [-6.98, 1.34, 14.8], [-9.3, 2.69, 15.72], [-9.3, 0.0, 17.58], [-6.98, 1.34, 19.43], [-9.3, 2.69, 20.36], [-6.98, 1.34, 22.33], [-9.3, 2.69, 23.22], [-9.25, 0.02, 25.05], [-7.0, 1.26, 27.01], [-9.33, 2.74, 27.7], [-2.33, 1.35, 7.51], [-4.65, 2.69, 8.11], [-4.65, 0.0, 10.06], [-2.33, 1.34, 11.89], [-4.65, 2.69, 12.82], [-2.33, 1.34, 14.8], [-4.65, 2.69, 15.72], [-4.65, 0.0, 17.58], [-2.33, 1.34, 19.43], [-4.65, 2.69, 20.36], [-2.33, 1.34, 22.33], [-4.64, 2.67, 23.26], [-4.69, -0.03, 25.17], [-2.27, 1.37, 27.24], [-4.7, 2.66, 27.71], [-4.65, 5.38, 7.51], [-6.98, -1.34, 8.11], [-6.97, 4.03, 10.06], [-4.65, 5.37, 11.89], [-6.98, -1.34, 12.82], [-4.65, 5.37, 14.8], [-6.98, -1.34, 15.72], [-6.98, 4.03, 17.58], [-4.65, 5.37, 19.43], [-6.98, -1.34, 20.36], [-4.65, 5.37, 22.33], [-6.96, -1.35, 23.22], [-6.94, 4.0, 25.1], [-4.71, 5.37, 27.1], [-7.13, -1.47, 28.01], [-9.31, -2.68, 7.51], [-0.0, 2.69, 8.11], [-11.63, -4.03, 10.06], [-9.3, -2.69, 11.89], [-11.63, -1.34, 12.82], [-9.3, -2.69, 14.8], [-11.63, -1.34, 15.72], [0.0, 0.0, 17.58], [-9.3, -2.69, 19.43], [-11.63, -1.34, 20.36], [-9.3, -2.69, 22.33], [-0.01, 2.69, 23.23], [-0.02, 0.04, 25.08], [-9.26, -2.69, 26.65], [-11.43, -1.26, 27.64], [-0.0, 5.38, 7.51], [-2.33, 6.72, 8.11], [-2.32, 4.03, 10.06], [0.0, 5.37, 11.89], [-2.33, 6.71, 12.82], [0.0, 5.37, 14.8], [-2.33, 6.71, 15.72], [-2.33, 4.03, 17.58], [0.0, 5.37, 19.43], [-2.33, 6.71, 20.36], [0.0, 5.37, 22.33], [-2.34, 6.72, 23.25], [-2.35, 4.01, 25.15], [-0.03, 5.42, 26.79], [-2.34, 6.68, 27.68], [-4.59, 1.5, 52.97], [-6.28, -0.52, 52.12], [-1.56, -0.52, 52.15], [-8.37, -2.54, 51.0], [-2.77, 1.5, 50.9], [-10.56, 3.51, 50.02], [-5.33, -0.52, 49.73], [-0.38, 1.5, 48.91], [-7.24, 5.53, 48.67], [-9.05, 3.51, 47.86], [-3.24, 1.5, 46.89], [-1.44, 7.55, 46.11], [-6.17, -0.51, 45.9], [-11.14, -2.54, 45.03], [-4.82, 1.51, 44.74], [-8.82, 3.53, 44.01], [-2.5, -0.5, 43.74], [-7.46, -2.52, 42.86], [-0.56, 1.5, 42.65], [-10.4, 3.53, 41.86], [-4.59, 1.51, 40.89], [-6.38, -0.52, 40.13], [-1.65, -0.51, 39.92], [-8.32, -2.52, 39.03], [-2.99, 1.51, 38.74], [-10.63, 3.52, 38.02], [-5.33, -0.52, 37.74], [-0.36, 1.5, 36.86], [-7.26, -2.51, 36.65], [-9.05, 3.51, 35.87], [-3.21, 1.52, 34.93], [-1.32, 7.54, 34.15], [-6.1, -0.51, 33.89], [-11.18, -2.55, 33.12], [-4.59, 1.54, 32.72], [-8.5, 3.52, 32.08], [-2.54, -0.5, 31.79], [-7.25, -2.4, 30.71], [-0.7, 1.52, 30.78], [-10.36, 3.51, 30.01], [-4.59, 5.53, 52.97], [-6.28, 3.51, 52.12], [-1.56, 3.51, 52.15], [-8.37, 1.49, 51.0], [-2.77, 5.53, 50.9], [-10.56, -0.52, 50.02], [-5.33, 3.51, 49.73], [-0.38, 5.52, 48.91], [-7.24, 1.5, 48.67], [-9.05, -0.52, 47.86], [-3.24, 5.52, 46.89], [-1.44, 3.52, 46.11], [-6.17, 3.52, 45.9], [-11.14, 1.49, 45.03], [-4.82, 5.53, 44.74], [-8.82, -0.5, 44.01], [-2.5, 3.53, 43.74], [-7.46, 1.51, 42.86], [-0.56, 5.53, 42.65], [-10.4, -0.49, 41.86], [-4.59, 5.54, 40.89], [-6.38, 3.51, 40.13], [-1.65, 3.52, 39.92], [-8.32, 1.51, 39.03], [-2.99, 5.54, 38.74], [-10.63, -0.51, 38.02], [-5.33, 3.51, 37.74], [-0.36, 5.53, 36.86], [-7.26, 1.52, 36.65], [-9.05, -0.52, 35.87], [-3.22, 5.52, 34.94], [-1.34, 3.52, 34.18], [-6.13, 3.54, 33.83], [-11.16, 1.51, 33.06], [-4.66, 5.53, 32.77], [-8.32, -0.51, 32.23], [-2.5, 3.5, 31.77], [-7.4, 1.5, 30.78], [-0.39, 5.51, 30.56], [-10.44, -0.57, 30.02]], "relaxed_positions_A": [[-6.98, 1.35, 7.51], [-9.3, 2.69, 8.11], [-9.3, 0.0, 10.06], [-6.98, 1.34, 11.89], [-9.3, 2.69, 12.82], [-6.98, 1.34, 14.8], [-9.3, 2.69, 15.72], [-9.3, 0.0, 17.58], [-6.98, 1.34, 19.43], [-9.3, 2.69, 20.36], [-6.98, 1.34, 22.33], [-9.3, 2.68, 23.25], [-9.22, 0.01, 25.05], [-6.96, 1.25, 27.07], [-9.26, 2.75, 27.64], [-2.33, 1.35, 7.51], [-4.65, 2.69, 8.11], [-4.65, 0.0, 10.06], [-2.33, 1.34, 11.89], [-4.65, 2.69, 12.82], [-2.33, 1.34, 14.8], [-4.65, 2.69, 15.72], [-4.65, 0.0, 17.58], [-2.33, 1.34, 19.43], [-4.65, 2.69, 20.36], [-2.33, 1.34, 22.33], [-4.64, 2.67, 23.28], [-4.7, -0.05, 25.17], [-2.24, 1.38, 27.35], [-4.68, 2.66, 27.79], [-4.65, 5.38, 7.51], [-6.98, -1.34, 8.11], [-6.97, 4.03, 10.06], [-4.65, 5.37, 11.89], [-6.98, -1.34, 12.82], [-4.65, 5.37, 14.8], [-6.98, -1.34, 15.72], [-6.98, 4.03, 17.58], [-4.65, 5.37, 19.43], [-6.98, -1.34, 20.36], [-4.65, 5.37, 22.33], [-6.95, -1.35, 23.23], [-6.92, 4.01, 25.1], [-4.69, 5.36, 27.2], [-7.12, -1.46, 28.02], [-9.31, -2.68, 7.51], [-0.0, 2.69, 8.11], [-11.63, -4.03, 10.06], [-9.3, -2.69, 11.89], [-11.63, -1.34, 12.82], [-9.3, -2.69, 14.8], [-11.63, -1.34, 15.72], [0.0, 0.0, 17.58], [-9.3, -2.69, 19.43], [-11.63, -1.34, 20.36], [-9.3, -2.69, 22.33], [-0.02, 2.7, 23.27], [-0.01, 0.04, 25.08], [-9.23, -2.68, 26.66], [-11.4, -1.29, 27.59], [-0.0, 5.38, 7.51], [-2.33, 6.72, 8.11], [-2.32, 4.03, 10.06], [0.0, 5.37, 11.89], [-2.33, 6.71, 12.82], [0.0, 5.37, 14.8], [-2.33, 6.71, 15.72], [-2.33, 4.03, 17.58], [0.0, 5.37, 19.43], [-2.33, 6.71, 20.36], [0.0, 5.37, 22.33], [-2.34, 6.72, 23.29], [-2.37, 4.03, 25.16], [-0.03, 5.44, 26.89], [-2.35, 6.69, 27.75], [-4.59, 1.52, 52.94], [-6.28, -0.49, 52.09], [-1.56, -0.5, 52.12], [-8.37, -2.52, 50.97], [-2.77, 1.52, 50.87], [-10.56, 3.53, 50.0], [-5.33, -0.5, 49.71], [-0.38, 1.52, 48.89], [-7.24, 5.55, 48.65], [-9.05, 3.53, 47.83], [-3.24, 1.52, 46.87], [-1.44, 7.57, 46.09], [-6.17, -0.49, 45.88], [-11.14, -2.51, 45.0], [-4.82, 1.53, 44.71], [-8.82, 3.55, 43.99], [-2.5, -0.48, 43.71], [-7.46, -2.5, 42.83], [-0.56, 1.52, 42.63], [-10.4, 3.56, 41.84], [-4.59, 1.54, 40.87], [-6.38, -0.5, 40.1], [-1.65, -0.48, 39.89], [-8.32, -2.49, 39.0], [-2.99, 1.53, 38.72], [-10.63, 3.54, 38.0], [-5.33, -0.5, 37.72], [-0.36, 1.52, 36.84], [-7.26, -2.49, 36.63], [-9.05, 3.53, 35.84], [-3.2, 1.52, 34.91], [-1.25, 7.5, 34.04], [-6.14, -0.51, 33.89], [-11.19, -2.54, 33.09], [-4.63, 1.54, 32.73], [-8.68, 3.47, 32.09], [-2.56, -0.49, 31.76], [-7.33, -2.45, 30.73], [-0.78, 1.54, 30.73], [-10.35, 3.55, 29.92], [-4.59, 5.55, 52.94], [-6.28, 3.54, 52.09], [-1.56, 3.53, 52.12], [-8.37, 1.51, 50.97], [-2.77, 5.55, 50.87], [-10.56, -0.49, 50.0], [-5.33, 3.53, 49.71], [-0.38, 5.55, 48.89], [-7.24, 1.52, 48.65], [-9.05, -0.49, 47.83], [-3.24, 5.55, 46.87], [-1.44, 3.55, 46.09], [-6.17, 3.54, 45.88], [-11.14, 1.51, 45.0], [-4.82, 5.56, 44.71], [-8.82, -0.48, 43.99], [-2.5, 3.55, 43.71], [-7.46, 1.53, 42.83], [-0.56, 5.55, 42.63], [-10.4, -0.47, 41.84], [-4.59, 5.56, 40.87], [-6.38, 3.53, 40.1], [-1.65, 3.54, 39.89], [-8.32, 1.53, 39.0], [-2.99, 5.56, 38.72], [-10.63, -0.49, 38.0], [-5.33, 3.53, 37.72], [-0.36, 5.55, 36.84], [-7.26, 1.54, 36.63], [-9.05, -0.49, 35.84], [-3.21, 5.51, 34.9], [-1.4, 3.5, 34.12], [-6.17, 3.53, 33.84], [-11.12, 1.54, 32.97], [-4.74, 5.52, 32.77], [-8.42, -0.51, 32.18], [-2.53, 3.51, 31.73], [-7.47, 1.5, 30.76], [-0.37, 5.53, 30.37], [-10.43, -0.57, 29.97]], "largest_force_eV_per_A": 0.045}, "notes_on_the_results": {"warnings": ["In r²SCAN's narrower gaps the two crystals' bands overlap, so charge that passes between them may make the offsets too small."]}, "run_times": ["structure search with the learned potential PET-MAD and D3 (155 atoms): 282 s on 16 vCPUs (AMD EPYC).", "r²SCAN+rVV10 potentials and edges of a bulk crystal in our DFT code, 2 runs (5 to 20 atoms): 6 to 27 s each on 16 vCPUs (AMD EPYC, Intel Xeon).", "HSE06 band edges of a bulk crystal in our DFT code, 2 runs (5 to 20 atoms): 7 to 43 s each on 16 vCPUs (AMD EPYC).", "r²SCAN+rVV10 relaxation of a slab in our DFT code, 3 runs (75 to 155 atoms): 54 to 522 s each on 16 vCPUs (AMD EPYC, Intel Xeon).", "r²SCAN+rVV10 single point of a slab in our DFT code, 3 runs (75 to 155 atoms): 62 to 430 s each on 16 vCPUs (AMD EPYC)."]}